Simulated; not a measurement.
{"series": "Adsorption of compounds of Hf on bare β-Ga₂O₃(010)", "what_changes": "the ligands", "about": "These values are gathered from the members' own records, and the series may have further members that aren't given here. A pair of members is compared in the methods that have both. The methods disagree on it if two put it in opposite orders, each by more than any stated margin, and it's otherwise too close to tell if one is within that margin. Signs are counted likewise. A percentage is null where the mean size is within the margin. Agreement between methods doesn't show that they're right.", "quantities": [{"quantity": "adsorption energy, in eV", "methods_and_checks": ["Plane-wave PAW DFT, with one adsorbate in a periodic slab's cell. A learned potential proposed the poses, r²SCAN+rVV10 relaxed the best, and the other functionals took its lowest structure, which they relaxed again on metals and left as it was elsewhere, so another form may be lower in them. Each value is for the lowest structure found in which the adsorbate stays whole, counted from the clean slab and the free adsorbate, and is negative for binding. A member that reacted in every start, or in effect in its lowest structure, is missing. Reactions weren't searched for and no barrier was calculated, so a member with no remark on a lower product may be only metastable too. Members can also differ in their cell, as each one's coverage shows, and unlike surfaces in their slab's thickness and in how fully they're ended."], "members": [{"member": "HfCl4", "note": "0.7 per nm²; Hf bonded to the surface's O at 2.06 Å, with 1 Ga–O bond of the slab opened; counted from a metastable form of the clean slab; the search also met a lower product of a reaction, at -4.47 eV in r²SCAN+rVV10; its class is unchecked against measurements", "r²SCAN+rVV10": -3.89, "rev-vdW-DF2": -3.36, "RPBE-D3": -2.99, "HSE06-D3": -4.04, "ωB97M-V": -4.02}, {"member": "Hf(NMe2)4", "note": "0.7 per nm²; Hf bonded to the surface's O at 2.05 Å, with 1 Hf–N bond much stretched, with 1 Ga–O bond of the slab opened; counted from a metastable form of the clean slab; its class is unchecked against measurements; its own record has a doubt", "r²SCAN+rVV10": -5.63, "rev-vdW-DF2": -4.76, "RPBE-D3": -4.38, "HSE06-D3": -5.57, "ωB97M-V": -5.9}, {"member": "HfCp(NMe2)3", "note": "0.7 per nm²; Hf bonded to the surface's O at 2.15 Å, with 4 Ga–O bonds of the slab opened; counted from a metastable form of the clean slab; its class is unchecked against measurements", "r²SCAN+rVV10": -4.53, "rev-vdW-DF2": -3.93, "RPBE-D3": -3.78, "HSE06-D3": -4.68, "ωB97M-V": -4.88}, {"member": "Hf(NEtMe)4", "note": "0.5 per nm²; Hf bonded to the surface's O at 2.05 Å, with 1 Hf–N bond much stretched, with 1 Ga–O bond of the slab opened; counted from a metastable form of the clean slab; its class is unchecked against measurements; its own record has a doubt", "r²SCAN+rVV10": -5.72, "rev-vdW-DF2": -4.78, "RPBE-D3": -4.4, "HSE06-D3": -5.66, "ωB97M-V": -6.01}], "agreement": {"margin": 0.05, "all methods": {"on_each_member's_sign": {"agree": 4, "disagree": 0}, "on_each_pair's_order": {"agree": 5, "disagree": 0, "too_close_to_tell": 1}}, "rev-vdW-DF2 against r²SCAN+rVV10": {"on_each_member's_sign": {"agree": 4, "disagree": 0}, "on_each_pair's_order": {"agree": 5, "disagree": 0, "too_close_to_tell": 1}, "mean_difference": 0.735, "mean_absolute_difference_as_percent_of_the_mean_size": 14.9, "mean_absolute_difference_in_changes_between_members_as_percent_of_their_mean_size": 22.8}, "RPBE-D3 against r²SCAN+rVV10": {"on_each_member's_sign": {"agree": 4, "disagree": 0}, "on_each_pair's_order": {"agree": 5, "disagree": 0, "too_close_to_tell": 1}, "mean_difference": 1.05, "mean_absolute_difference_as_percent_of_the_mean_size": 21.3, "mean_absolute_difference_in_changes_between_members_as_percent_of_their_mean_size": 31.3}, "HSE06-D3 against r²SCAN+rVV10": {"on_each_member's_sign": {"agree": 4, "disagree": 0}, "on_each_pair's_order": {"agree": 6, "disagree": 0}, "mean_difference": -0.045, "mean_absolute_difference_as_percent_of_the_mean_size": 2.1, "mean_absolute_difference_in_changes_between_members_as_percent_of_their_mean_size": 12.7}, "ωB97M-V against r²SCAN+rVV10": {"on_each_member's_sign": {"agree": 4, "disagree": 0}, "on_each_pair's_order": {"agree": 6, "disagree": 0}, "mean_difference": -0.26, "mean_absolute_difference_as_percent_of_the_mean_size": 5.3, "mean_absolute_difference_in_changes_between_members_as_percent_of_their_mean_size": 10.3}}}]}